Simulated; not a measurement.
{"formula": "Pt3Cu3In2", "space_group": "Pmmm", "property": "plasma frequency and Fermi velocity", "method": {"name": "r²SCAN", "program": "The DFT code and BoltzTraP2 26.3.1", "known_error": "In our tests on 28 metals, its plasma frequencies missed the measured ones by 13% in the median and were mostly too high, most of all in the magnets Fe and FeSn, at 1.7 and 2.6 times the measured."}, "notes": ["BoltzTraP2 interpolated the bands from 720 irreducible k-points. The sums over the Fermi surface are at 300 K, without spin–orbit coupling. The plasma frequency is Drude's, unscreened. All electrons are taken to have one mean free path λ, which isn't calculated. Correlations that make electrons heavier are left out."], "structure": {"cell": {"a": 3.993, "b": 3.946, "c": 7.648}, "sites": [["Pt", "1a", 0, 0, 0], ["Pt", "1c", 0, 0, 0.5], ["Pt", "1f", 0.5, 0.5, 0], ["Cu", "1h", 0.5, 0.5, 0.5], ["Cu", "2r", 0, 0.5, 0.2518], ["In", "2s", 0.5, 0, 0.2522]], "relaxed_in": "r²SCAN", "starting_structure": "a guess, made by putting other elements into a known structure and scaling its cell"}, "values": {"plasma_frequency_eV": 5.2, "rms_fermi_velocity_1e5_m_per_s": 7.91, "resistivity_times_mean_free_path_1e-16_ohm_m2": 15.5, "lowest_plasma_frequency_eV": 4.23, "highest_plasma_frequency_eV": 5.7, "resistivity_times_mean_free_path_along_best_axis_1e-16_ohm_m2": 14.0, "resistivity_times_mean_free_path_along_worst_axis_1e-16_ohm_m2": 19.2}, "ground_state": {"method": "r²SCAN", "program": "dft", "energy_above_hull_meV_per_atom": 58, "magnetic_order": "none"}, "notes_on_the_results": {"notes": ["The plasma frequency is 5.70 eV along a, 5.54 along c and 4.23 along b, with a root mean square of 5.20. On their own k-mesh, these sums have 0.25 states per eV and atom at the Fermi level.", "The resistivity times λ is 14.0 × 10⁻¹⁶ Ω m² along c, 14.4 along a and 19.2 along b, with a harmonic mean of 15.5."]}, "run_times": {"this_property": ["r²SCAN single point with band energies (8 atoms, 392 k-points, bands at 117 k-points): 21 s on 4 vCPUs (AMD EPYC).", "r²SCAN single point with band energies, 4 runs (8 atoms, 392 k-points): from 9 s (bands at 300 k-points) to 14 s (bands at 320 k-points) on 16 vCPUs (AMD EPYC), summing to 48 s.", "BoltzTraP2, band interpolation and Boltzmann transport, 3 runs (8 atoms, 5 bands): from 11 s (720 irreducible k-points) to 13 s (117 irreducible k-points) on 4 vCPUs (AMD EPYC), summing to 36 s.", "Together these used 17 vCPU-minutes."]}}